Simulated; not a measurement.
{"formula": "VIr3In2", "space_group": "P4/mmm", "property": "magnetic ordering temperature, exchange couplings and magnons", "method": {"name": "r²SCAN linear response, with a classical Monte Carlo", "program": "The DFT code and UppASD 6.0.2"}, "notes": ["The spins are turned slightly, with all the electrons free to relax, and the energy is mapped on E = −Σ J e·e over pairs of unit vectors, so a positive J favours parallel spins.", "The model leaves out anisotropy, which can hold a collinear order against a small gain.", "The Curie–Weiss temperature is much rougher than an ordering temperature, and can have the wrong sign where couplings compete.", "A coupling's neighbours are the number of such pairs that an atom of its first site has, on average.", "The values leave out spin–orbit coupling.", "The remaining notes are on the crystal's structure and ground state.", "r²SCAN can give a metal moments that are too large, or that the real one lacks, and can choose the wrong order."], "caution": "Some of these results are doubtful; see the notes after them.", "structure": {"cell": {"a": 2.938, "c": 10.974}, "sites": [["V", "1a", 0, 0, 0], ["Ir", "1d", 0.5, 0.5, 0.5], ["Ir", "2h", 0.5, 0.5, 0.1447], ["In", "2g", 0, 0, 0.328]], "relaxed_in": "r²SCAN", "starting_structure": "a guess, made by putting other elements into a known structure and scaling its cell"}, "values": {"neel_temperature_K": null, "mean_field_temperature_K": null, "curie_weiss_temperature_K": 436, "model_keeps_the_order": false, "magnon_bandwidth_meV": null, "mean_spins_with_what_they_induce_μB": {"V": 0.95}, "chief_couplings": [{"pair": "V–V", "distance_Å": 2.94, "neighbours": 4, "spins": "parallel", "J_meV": 27.5}, {"pair": "V–V", "distance_Å": 4.16, "neighbours": 4, "spins": "parallel", "J_meV": 5.8}, {"pair": "V–V", "distance_Å": 5.88, "neighbours": 4, "spins": "parallel", "J_meV": 2.7}, {"pair": "V–V", "distance_Å": 6.57, "neighbours": 8, "spins": "parallel", "J_meV": -1.7}, {"pair": "V–V", "distance_Å": 8.81, "neighbours": 4, "spins": "parallel", "J_meV": -1.4}, {"pair": "V–V", "distance_Å": 9.29, "neighbours": 8, "spins": "parallel", "J_meV": -0.8}, {"pair": "V–V", "distance_Å": 11.36, "neighbours": 8, "spins": "opposed", "J_meV": -0.6}]}, "ground_state": {"method": "r²SCAN", "program": "dft", "energy_above_hull_meV_per_atom": 138, "magnetic_order": "antiferromagnetic", "kind_of_order_is_decided_in_this_method": false}, "notes_on_the_results": {"notes": ["In this calculation it is a metal.", "All of one atom's couplings add up to: V +115 meV. In such a sum each counts as positive where it favours this order. The model fades them out between 12 and 24 Å, and each sum is of the faded ones, though the chief couplings are given whole. In the model, parallel spins lie 0.89 meV per spin above this order, with the structure held.", "Cooled in UppASD, the model ends in a spiral or canted state, 0.64 meV per spin below this order. That gain is 1.1% of the cooled state's energy. In that state the V–V pairs at 2.94 Å that are parallel in this order have a mean cosine of +0.94, and the V–V pairs at 6.57 Å that are parallel in this order have a mean cosine of +0.72.", "In a classical Monte Carlo (UppASD) the cooled state orders at 83 K, against 447 K in mean field. Since that state isn't the collinear order that was calculated, neither of its temperatures is given as a value. Moments this small change their size as they turn, which the model leaves out, so the temperatures may be wrong by a factor of two or more.", "The response is on a k-mesh of 867 points, with a smearing of 0.1 eV.", "A metal's distant couplings converge slowly. In our test on 142 metals of up to 16 atoms, by the force theorem, a k-mesh 1.5 times as fine, with the couplings faded out by 36 Å, changed the mean-field temperature by a median 1%. It changed those stiffnesses and magnon speeds that we would give as values by a median 3%, and one in ten by over 14%, and it reversed the order's stability against small turns in 9 of the metals.", "The remaining notes are on the crystal's structure and ground state.", "The crystal's relaxation moved far from the starting structure.", "The magnetic order is undecided, since the lowest states are too close to rank with confidence."]}, "run_times": {"this_property": ["r²SCAN single point (12 atoms, 98 k-points, spin-polarised, light settings): 15 s on 4 vCPUs (AMD EPYC).", "r²SCAN single point with exchange couplings (12 atoms, 867 k-points, spin-polarised): 4.8 min on 16 vCPUs (Intel Xeon).", "UppASD, classical Heisenberg Monte Carlo temperature scan with the model's ground state (2 spins and 624 couplings per cell, supercells of some thousands of spins): 34 min on 2 vCPUs (AMD EPYC).", "UppASD, classical Heisenberg Monte Carlo temperature scan with the model's ground state, repeated with runs 16 times as long (2 spins and 624 couplings per cell, supercells of some thousands of spins): 48 min on 16 vCPUs (AMD EPYC).", "Together these used 15 vCPU-hours."]}}